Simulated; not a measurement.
{"formula": "Ba4Mg3H14", "space_group": "P-62m", "property": "orbital make-up of the electronic states", "method": {"name": "r²SCAN, with Löwdin's projections of the states", "program": "our DFT code", "known_error": "In our tests on 61 crystals, our DFT code and VASP agreed within 0.05 eV on a centre and 1 point on a share nine times in ten, but another choice of orbitals often changes a share by 10 to 60% of itself, and typically moves a centre by 0.1 eV, or by 0.3 for an early metal's d and 0.7 for a metal's p."}, "notes": ["Our DFT code projects the states on free atoms' orbitals, made orthogonal by Löwdin's method, and our own script averages over energy, so counts and shares are approximate.", "A shell's centre is the mean energy of the middle 80% of its filled states, over all its element's atoms, and its marks are the means around their 10% and 90% points. Its count includes its share of the bonds, so a formally empty shell has one too.", "Energies are from the valence-band top, and states are counted down to −12 eV, or −17 for Ba 5p. A shell may have gaps between its marks, so its centre is a mean and needn't be a level. Weight in a distant band can pull a mark far out, and the centre too.", "The shares of the highest filled and the lowest empty state are means over any states that are degenerate with them. Those within 0.3 eV can differ, since a flatter band nearby can outweigh that state.", "The rest of the states lies in shells that aren't named, such as most elements' outer s, or in no orbital, as between the atoms. Most metals' empty p shells aren't projected on, so their neighbours' counts and shares take in part of that weight.", "The empty d shell of Ba is projected on for the shares, and not for the counts.", "The d shell of Ba is wide enough to take in part of the neighbours' states, so its weight in the filled states can be too high.", "These states are calculated without spin–orbit coupling, which would split Ba 5p.", "The remaining notes are on the crystal's structure and ground state.", "The gap in r²SCAN is typically 20 to 30% too narrow, by our tests."], "values": {"filled_shells": {"Ba 5p": {"electrons_per_atom": 6.0, "centre_eV": -11.86, "lower_mark_eV": -12.3, "upper_mark_eV": -11.1}, "H 1s": {"electrons_per_atom": 1.6, "centre_eV": -1.7, "lower_mark_eV": -3.6, "upper_mark_eV": -0.8}}, "shares_within_0.3_eV_of_the_valence_band_top_percent": {"H 1s": 88, "Ba 5d": 6, "the rest": 6}, "shares_within_0.3_eV_of_the_conduction_band_bottom_percent": {"Ba 5d": 85, "H 1s": 4, "the rest": 12}, "shares_of_the_highest_filled_state_percent": {"H 1s": 90, "Ba 5d": 4, "the rest": 5}, "shares_of_the_lowest_empty_state_percent": {"Ba 5d": 84, "H 1s": 3, "the rest": 13}}, "structure": {"cell": {"a": 6.987, "c": 7.47}, "sites": [["Ba", "2c", "1/3", "2/3", 0], ["Ba", "2e", 0, 0, 0.2448], ["Mg", "3g", 0.4846, 0, 0.5], ["H", "2d", "1/3", "2/3", 0.5], ["H", "3f", 0.7328, 0, 0], ["H", "3g", 0.7536, 0, 0.5], ["H", "6i", 0.4003, 0, 0.2531]], "relaxed_in": "r²SCAN", "starting_structure": "a guess, made by putting other elements into another crystal's structure, and relaxing or resizing it with learned potentials"}, "ground_state": {"method": "r²SCAN", "program": "our DFT code", "energy_above_hull_meV_per_atom": 61, "magnetic_order": "none"}, "notes_on_the_results": {"notes": ["The highest energy at which Ba 5p holds most of the states is −11.12 eV, and the next band begins 5.80 eV above that."]}, "run_times": {"this_property": ["Our DFT code, r²SCAN single point with density of states, 2 runs (21 atoms, 4×4×4 k-mesh, 648-point k-mesh for the density of states): 23 to 25 s each on 16 vCPUs (Intel Xeon).", "Of these, the runs added for the analysis of the shells (methods run: r²SCAN) used 6.7 vCPU-minutes.", "Of these, the runs added for the analysis of the band edges (methods run: r²SCAN) used 6.1 vCPU-minutes.", "A calculation may also rest on runs that weren't added for it."]}}